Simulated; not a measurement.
{"series": "On oxides, a metal atom takes 3 Cl and then 1 CO", "what_changes": "the surface", "about": "These values are gathered from the members' own records, and the series may have further members that aren't given here. A pair of members is compared in the methods that have both. The methods disagree on it if two put it in opposite orders, each by more than any stated margin, and it's otherwise too close to tell if one is within that margin. Signs are counted likewise. A percentage is null where the mean size is within the margin. Agreement between methods doesn't show that they're right.", "quantities": [{"quantity": "the energy to take up the last ligand, in eV", "methods_and_checks": ["A model of a step in thermal atomic layer etching. Materials and reagents are varied systematically, so this pair needn't be a known or workable etch. Each value is the energy of its equation's right side less the left, so a large positive one is a very unfavourable step. What isn't in square brackets is a gas. Each gas is the one written molecule, though some would condense or form dimers, as those of Al and Ga do strongly. Plane-wave PAW DFT, with no zero-point terms. Learned potentials proposed the structures, r²SCAN+rVV10 converged them, and any other method is a single point on those. RPBE has no dispersion term, so can put a state that dispersion binds, as it does a large adsorbed molecule, far too high. This sort of step hasn't been checked against measurements on surfaces. With two or more ligands on the atom, one search alone can miss a far lower form. "], "members": [{"member": "bare amorphous Al₂O₃", "note": "[Al with 3 Cl, 3 H] + CO → [Al with 3 Cl and 1 CO, 3 H]. With 3 Cl, 1 proton lies under the surface, and no way there was calculated. So that state's energy isn't that of binding on top. With 3 Cl, 1 of the surface's own O has changed site. That state's energy includes this, on which the methods can differ much. With 3 Cl, the Al atom has moved 2.4 Å from its site. With 3 Cl and 1 CO, 1 proton lies under the surface, and no way there was calculated. So that state's energy isn't that of binding on top. With 3 Cl and 1 CO, 1 of the surface's own O has changed site. That state's energy includes this, on which the methods can differ much. With 3 Cl and 1 CO, the Al atom has moved 2.4 Å from its site, and is already partly removed. By a learned potential, the surface with 3 Cl on its Al atom and 3 H on its O atoms is metastable by about 0.7 eV. Its own record lists a doubt.", "r²SCAN+rVV10": -0.31, "HSE06-D3(BJ)": -0.25, "rev-vdW-DF2": -0.26, "RPBE": 0.11, "ωB97M-V": -0.17}, {"member": "bare bixbyite In₂O₃(111)", "note": "[In with 3 Cl, 3 H] + CO → [In with 3 Cl and 1 CO, 3 H]. With 3 Cl, 3 of the surface's own O have changed site. That state's energy includes this, on which the methods can differ much. With 3 Cl, a ligand is mainly bonded to a neighbouring In atom. With 3 Cl and 1 CO, 1 Cl lies under the surface, and no way there was calculated. So that state's energy isn't that of binding on top. With 3 Cl and 1 CO, 2 of the surface's own O have changed site. That state's energy includes this, on which the methods can differ much. By a learned potential, the surface with 3 Cl and 1 CO on its In atom and 3 H on its O atoms is metastable by about 1.5 eV.", "r²SCAN+rVV10": -0.15, "HSE06-D3(BJ)": -0.16, "rev-vdW-DF2": -0.18, "RPBE": -0.05, "ωB97M-V": -0.2}, {"member": "bare bixbyite Y₂O₃(111)", "note": "[Y with 3 Cl, 3 H] + CO → [Y with 3 Cl and 1 CO, 3 H]. With 3 Cl, 3 of the surface's own O have changed site. That state's energy includes this, on which the methods can differ much. With 3 Cl and 1 CO, 1 Cl lies under the surface, and no way there was calculated. So that state's energy isn't that of binding on top. With 3 Cl and 1 CO, 2 of the surface's own O have changed site. That state's energy includes this, on which the methods can differ much. In r²SCAN+rVV10 the last CO's uptake costs energy. Only forms that hold it on this Y atom were counted, so that state may be a forced one, whose energy includes the cost of opening the site, or a lower form was missed. By a learned potential, the surface with 3 Cl and 1 CO on its Y atom and 3 H on its O atoms is metastable by about 1.1 eV.", "r²SCAN+rVV10": 0.27, "HSE06-D3(BJ)": 0.32, "rev-vdW-DF2": 0.2, "RPBE": 0.23, "ωB97M-V": 0.21}, {"member": "bare hexagonal La₂O₃(0001)", "note": "[La with 3 Cl, 3 H] + CO → [La with 3 Cl and 1 CO, 3 H]. With 3 Cl, 1 of the surface's own O has changed site. That state's energy includes this, on which the methods can differ much. With 3 Cl and 1 CO, 1 of the surface's own O has changed site. That state's energy includes this, on which the methods can differ much. With 3 Cl and 1 CO, a ligand is mainly bonded to a neighbouring La atom. By a learned potential, the surface with 3 Cl and 1 CO on its La atom and 3 H on its O atoms is metastable by about 0.3 eV.", "r²SCAN+rVV10": -0.07, "HSE06-D3(BJ)": -0.07, "rev-vdW-DF2": -0.04, "RPBE": 0.27, "ωB97M-V": 0.0}, {"member": "bare α-Al₂O₃(0001)", "note": "[Al with 3 Cl, 3 H] + CO → [Al with 3 Cl and 1 CO, 3 H]. With 3 Cl, the Al atom has moved 5.6 Å from its site. With 3 Cl and 1 CO, 1 of the surface's own O has changed site. That state's energy includes this, on which the methods can differ much. With 3 Cl and 1 CO, the Al atom has moved 5.1 Å from its site, and is already partly removed. In r²SCAN+rVV10 the last CO's uptake costs energy. Only forms that hold it on this Al atom were counted, so that state may be a forced one, whose energy includes the cost of opening the site, or a lower form was missed. The bonds that tie the atom to the surface fall from 3 to 2. By a learned potential, the surface with 3 Cl and 1 CO on its Al atom and 3 H on its O atoms is metastable by about 2.5 eV.", "r²SCAN+rVV10": 2.21, "HSE06-D3(BJ)": 2.34, "rev-vdW-DF2": 2.0, "RPBE": 1.87, "ωB97M-V": 2.37}, {"member": "bare β-Ga₂O₃(010)", "note": "[Ga with 3 Cl, 3 H] + CO → [Ga with 3 Cl and 1 CO, 3 H]. With 3 Cl, 1 of the surface's own O has changed site. That state's energy includes this, on which the methods can differ much. With 3 Cl, the Ga atom has moved 3.7 Å from its site, and is already partly removed. With 3 Cl and 1 CO, 2 of the surface's own O have changed site. That state's energy includes this, on which the methods can differ much. With 3 Cl and 1 CO, the Ga atom has moved 4.3 Å from its site, and is already partly removed. With 3 Cl and 1 CO, a ligand is mainly bonded to a neighbouring Ga atom. By a learned potential, the surface with 3 Cl and 1 CO on its Ga atom and 3 H on its O atoms is metastable by about 1.0 eV. The whole face can rebuild to a lower form.", "r²SCAN+rVV10": 0.17, "HSE06-D3(BJ)": 0.21, "rev-vdW-DF2": 0.18, "RPBE": 0.47, "ωB97M-V": 0.23}], "agreement": {"margin": 0.03, "all methods but RPBE": {"on_each_member's_sign": {"agree": 5, "disagree": 0, "too_close_to_tell": 1}, "on_each_pair's_order": {"agree": 13, "disagree": 0, "too_close_to_tell": 2}}, "all methods": {"on_each_member's_sign": {"agree": 4, "disagree": 2}, "on_each_pair's_order": {"agree": 12, "disagree": 3}}, "HSE06-D3(BJ) against r²SCAN+rVV10": {"on_each_member's_sign": {"agree": 6, "disagree": 0}, "on_each_pair's_order": {"agree": 15, "disagree": 0}, "mean_difference": 0.045, "mean_absolute_difference_as_percent_of_the_mean_size": 9.1, "mean_absolute_difference_in_changes_between_members_as_percent_of_their_mean_size": 6.3}, "rev-vdW-DF2 against r²SCAN+rVV10": {"on_each_member's_sign": {"agree": 6, "disagree": 0}, "on_each_pair's_order": {"agree": 14, "disagree": 0, "too_close_to_tell": 1}, "mean_difference": -0.0367, "mean_absolute_difference_as_percent_of_the_mean_size": 12.6, "mean_absolute_difference_in_changes_between_members_as_percent_of_their_mean_size": 11.6}, "ωB97M-V against r²SCAN+rVV10": {"on_each_member's_sign": {"agree": 5, "disagree": 0, "too_close_to_tell": 1}, "on_each_pair's_order": {"agree": 13, "disagree": 0, "too_close_to_tell": 2}, "mean_difference": 0.0533, "mean_absolute_difference_as_percent_of_the_mean_size": 17.0, "mean_absolute_difference_in_changes_between_members_as_percent_of_their_mean_size": 11.9}, "RPBE against r²SCAN+rVV10": {"on_each_member's_sign": {"agree": 4, "disagree": 2}, "on_each_pair's_order": {"agree": 12, "disagree": 3}, "mean_difference": 0.13, "mean_absolute_difference_as_percent_of_the_mean_size": 48.4, "mean_absolute_difference_in_changes_between_members_as_percent_of_their_mean_size": 36.5}}}, {"quantity": "the energy for the atom to leave with its ligands, in eV", "methods_and_checks": ["A model of a step in thermal atomic layer etching. Materials and reagents are varied systematically, so this pair needn't be a known or workable etch. Each value is the energy of its equation's right side less the left, so a large positive one is a very unfavourable step. What isn't in square brackets is a gas. Each gas is the one written molecule, though some would condense or form dimers, as those of Al and Ga do strongly. Plane-wave PAW DFT, with no zero-point terms. Learned potentials proposed the structures, r²SCAN+rVV10 converged them, and any other method is a single point on those. RPBE has no dispersion term, so can put a state that dispersion binds, as it does a large adsorbed molecule, far too high. This sort of step hasn't been checked against measurements on surfaces. With two or more ligands on the atom, one search alone can miss a far lower form. "], "members": [{"member": "bare amorphous Al₂O₃", "note": "[Al with 3 Cl and 1 CO, 3 H] → [vacancy, 3 H] + AlCl₃(CO). With 3 Cl and 1 CO, 1 proton lies under the surface, and no way there was calculated. So that state's energy isn't that of binding on top. With 3 Cl and 1 CO, 1 of the surface's own O has changed site. That state's energy includes this, on which the methods can differ much. With 3 Cl and 1 CO, the Al atom has moved 2.4 Å from its site, and is already partly removed. Around the vacancy, 1 of the surface's own O has changed site. That state's energy includes this, on which the methods can differ much. Its own record lists a doubt.", "r²SCAN+rVV10": 2.96, "HSE06-D3(BJ)": 3.03, "rev-vdW-DF2": 2.66, "RPBE": 1.28, "ωB97M-V": 3.06}, {"member": "bare bixbyite In₂O₃(111)", "note": "[In with 3 Cl and 1 CO, 3 H] → [vacancy, 3 H] + InCl₃(CO). With 3 Cl and 1 CO, 1 Cl lies under the surface, and no way there was calculated. So that state's energy isn't that of binding on top. With 3 Cl and 1 CO, 2 of the surface's own O have changed site. That state's energy includes this, on which the methods can differ much. By a learned potential, the surface with 3 Cl and 1 CO on its In atom and 3 H on its O atoms is metastable by about 1.5 eV.", "r²SCAN+rVV10": 3.69, "HSE06-D3(BJ)": 3.54, "rev-vdW-DF2": 2.92, "RPBE": 1.02, "ωB97M-V": 3.8}, {"member": "bare bixbyite Y₂O₃(111)", "note": "[Y with 3 Cl and 1 CO, 3 H] → [vacancy, 3 H] + YCl₃(CO). With 3 Cl and 1 CO, 1 Cl lies under the surface, and no way there was calculated. So that state's energy isn't that of binding on top. With 3 Cl and 1 CO, 2 of the surface's own O have changed site. That state's energy includes this, on which the methods can differ much. In r²SCAN+rVV10 the last CO's uptake costs energy. Only forms that hold it on this Y atom were counted, so that state may be a forced one, whose energy includes the cost of opening the site, or a lower form was missed. By a learned potential, the surface with 3 Cl and 1 CO on its Y atom and 3 H on its O atoms is metastable by about 1.1 eV.", "r²SCAN+rVV10": 6.91, "HSE06-D3(BJ)": 7.01, "rev-vdW-DF2": 6.24, "RPBE": 4.23, "ωB97M-V": 7.31}, {"member": "bare hexagonal La₂O₃(0001)", "note": "[La with 3 Cl and 1 CO, 3 H] → [vacancy, 3 H] + LaCl₃(CO). With 3 Cl and 1 CO, 1 of the surface's own O has changed site. That state's energy includes this, on which the methods can differ much. With 3 Cl and 1 CO, a ligand is mainly bonded to a neighbouring La atom. By a learned potential, the surface with 3 Cl and 1 CO on its La atom and 3 H on its O atoms is metastable by about 0.3 eV.", "r²SCAN+rVV10": 5.03, "HSE06-D3(BJ)": 5.54, "rev-vdW-DF2": 4.36, "RPBE": 1.99, "ωB97M-V": 5.19}, {"member": "bare α-Al₂O₃(0001)", "note": "[Al with 3 Cl and 1 CO, 3 H] → [vacancy, 3 H] + AlCl₃(CO). With 3 Cl and 1 CO, 1 of the surface's own O has changed site. That state's energy includes this, on which the methods can differ much. With 3 Cl and 1 CO, the Al atom has moved 5.1 Å from its site, and is already partly removed. In r²SCAN+rVV10 the last CO's uptake costs energy. Only forms that hold it on this Al atom were counted, so that state may be a forced one, whose energy includes the cost of opening the site, or a lower form was missed. The bonds that tie the atom to the surface fall from 3 to 2. By a learned potential, the surface with 3 Cl and 1 CO on its Al atom and 3 H on its O atoms is metastable by about 2.5 eV.", "r²SCAN+rVV10": 2.82, "HSE06-D3(BJ)": 2.91, "rev-vdW-DF2": 2.7, "RPBE": 1.82, "ωB97M-V": 2.78}, {"member": "bare β-Ga₂O₃(010)", "note": "[Ga with 3 Cl and 1 CO, 3 H] → [vacancy, 3 H] + GaCl₃(CO). With 3 Cl and 1 CO, 2 of the surface's own O have changed site. That state's energy includes this, on which the methods can differ much. With 3 Cl and 1 CO, the Ga atom has moved 4.3 Å from its site, and is already partly removed. With 3 Cl and 1 CO, a ligand is mainly bonded to a neighbouring Ga atom. Around the vacancy, 1 of the surface's own O has changed site. That state's energy includes this, on which the methods can differ much. By a learned potential, the surface with 3 Cl and 1 CO on its Ga atom and 3 H on its O atoms is metastable by about 1.0 eV. The whole face can rebuild to a lower form.", "r²SCAN+rVV10": 3.23, "HSE06-D3(BJ)": 3.22, "rev-vdW-DF2": 2.66, "RPBE": 1.1, "ωB97M-V": 3.16}], "agreement": {"margin": 0.03, "all methods but RPBE": {"on_each_member's_sign": {"agree": 6, "disagree": 0}, "on_each_pair's_order": {"agree": 12, "disagree": 2, "too_close_to_tell": 1}}, "all methods": {"on_each_member's_sign": {"agree": 6, "disagree": 0}, "on_each_pair's_order": {"agree": 9, "disagree": 6}}, "HSE06-D3(BJ) against r²SCAN+rVV10": {"on_each_member's_sign": {"agree": 6, "disagree": 0}, "on_each_pair's_order": {"agree": 15, "disagree": 0}, "mean_difference": 0.102, "mean_absolute_difference_as_percent_of_the_mean_size": 3.8, "mean_absolute_difference_in_changes_between_members_as_percent_of_their_mean_size": 13.5}, "rev-vdW-DF2 against r²SCAN+rVV10": {"on_each_member's_sign": {"agree": 6, "disagree": 0}, "on_each_pair's_order": {"agree": 12, "disagree": 2, "too_close_to_tell": 1}, "mean_difference": -0.517, "mean_absolute_difference_as_percent_of_the_mean_size": 12.6, "mean_absolute_difference_in_changes_between_members_as_percent_of_their_mean_size": 16.4}, "ωB97M-V against r²SCAN+rVV10": {"on_each_member's_sign": {"agree": 6, "disagree": 0}, "on_each_pair's_order": {"agree": 15, "disagree": 0}, "mean_difference": 0.11, "mean_absolute_difference_as_percent_of_the_mean_size": 3.6, "mean_absolute_difference_in_changes_between_members_as_percent_of_their_mean_size": 10.9}, "RPBE against r²SCAN+rVV10": {"on_each_member's_sign": {"agree": 6, "disagree": 0}, "on_each_pair's_order": {"agree": 9, "disagree": 6}, "mean_difference": -2.2, "mean_absolute_difference_as_percent_of_the_mean_size": 53.6, "mean_absolute_difference_in_changes_between_members_as_percent_of_their_mean_size": 50.7}}}, {"quantity": "the energy of the whole removal from this site, in eV", "methods_and_checks": ["A model of a step in thermal atomic layer etching. Materials and reagents are varied systematically, so this pair needn't be a known or workable etch. Each value is the energy of its equation's right side less the left, so a large positive one is a very unfavourable step. What isn't in square brackets is a gas. Each gas is the one written molecule, though some would condense or form dimers, as those of Al and Ga do strongly. Plane-wave PAW DFT, with no zero-point terms. Learned potentials proposed the structures, r²SCAN+rVV10 converged them, and any other method is a single point on those. RPBE has no dispersion term, so can put a state that dispersion binds, as it does a large adsorbed molecule, far too high. This sort of step hasn't been checked against measurements on surfaces. With two or more ligands on the atom, one search alone can miss a far lower form. "], "members": [{"member": "bare amorphous Al₂O₃", "note": "[surface] + 3 HCl + CO → [vacancy, 3 H] + AlCl₃(CO). Around the vacancy, 1 of the surface's own O has changed site. That state's energy includes this, on which the methods can differ much. Its own record lists a doubt.", "r²SCAN+rVV10": -2.72, "HSE06-D3(BJ)": -2.6, "rev-vdW-DF2": -2.45, "RPBE": -2.2, "ωB97M-V": -2.43}, {"member": "bare bixbyite In₂O₃(111)", "note": "[surface] + 3 HCl + CO → [vacancy, 3 H] + InCl₃(CO).", "r²SCAN+rVV10": -1.7, "HSE06-D3(BJ)": -1.81, "rev-vdW-DF2": -1.58, "RPBE": -1.7, "ωB97M-V": -1.67}, {"member": "bare bixbyite Y₂O₃(111)", "note": "[surface] + 3 HCl + CO → [vacancy, 3 H] + YCl₃(CO).", "r²SCAN+rVV10": -0.85, "HSE06-D3(BJ)": -0.79, "rev-vdW-DF2": -0.71, "RPBE": -1.13, "ωB97M-V": -0.64}, {"member": "bare hexagonal La₂O₃(0001)", "note": "[surface] + 3 HCl + CO → [vacancy, 3 H] + LaCl₃(CO).", "r²SCAN+rVV10": -1.53, "HSE06-D3(BJ)": -1.46, "rev-vdW-DF2": -1.36, "RPBE": -1.99, "ωB97M-V": -1.38}, {"member": "bare α-Al₂O₃(0001)", "note": "[surface] + 3 HCl + CO → [vacancy, 3 H] + AlCl₃(CO).", "r²SCAN+rVV10": -2.0, "HSE06-D3(BJ)": -1.79, "rev-vdW-DF2": -1.75, "RPBE": -1.64, "ωB97M-V": -1.71}, {"member": "bare β-Ga₂O₃(010)", "note": "[surface] + 3 HCl + CO → [vacancy, 3 H] + GaCl₃(CO). Around the vacancy, 1 of the surface's own O has changed site. That state's energy includes this, on which the methods can differ much. The whole face can rebuild to a lower form.", "r²SCAN+rVV10": -4.33, "HSE06-D3(BJ)": -4.35, "rev-vdW-DF2": -4.03, "RPBE": -4.09, "ωB97M-V": -4.19}], "agreement": {"margin": 0.03, "all methods but RPBE": {"on_each_member's_sign": {"agree": 6, "disagree": 0}, "on_each_pair's_order": {"agree": 14, "disagree": 0, "too_close_to_tell": 1}}, "all methods": {"on_each_member's_sign": {"agree": 6, "disagree": 0}, "on_each_pair's_order": {"agree": 12, "disagree": 3}}, "HSE06-D3(BJ) against r²SCAN+rVV10": {"on_each_member's_sign": {"agree": 6, "disagree": 0}, "on_each_pair's_order": {"agree": 14, "disagree": 0, "too_close_to_tell": 1}, "mean_difference": 0.055, "mean_absolute_difference_as_percent_of_the_mean_size": 4.5, "mean_absolute_difference_in_changes_between_members_as_percent_of_their_mean_size": 9.5}, "rev-vdW-DF2 against r²SCAN+rVV10": {"on_each_member's_sign": {"agree": 6, "disagree": 0}, "on_each_pair's_order": {"agree": 15, "disagree": 0}, "mean_difference": 0.208, "mean_absolute_difference_as_percent_of_the_mean_size": 9.5, "mean_absolute_difference_in_changes_between_members_as_percent_of_their_mean_size": 6.4}, "ωB97M-V against r²SCAN+rVV10": {"on_each_member's_sign": {"agree": 6, "disagree": 0}, "on_each_pair's_order": {"agree": 15, "disagree": 0}, "mean_difference": 0.185, "mean_absolute_difference_as_percent_of_the_mean_size": 8.5, "mean_absolute_difference_in_changes_between_members_as_percent_of_their_mean_size": 8.5}, "RPBE against r²SCAN+rVV10": {"on_each_member's_sign": {"agree": 6, "disagree": 0}, "on_each_pair's_order": {"agree": 12, "disagree": 3}, "mean_difference": 0.0633, "mean_absolute_difference_as_percent_of_the_mean_size": 14.2, "mean_absolute_difference_in_changes_between_members_as_percent_of_their_mean_size": 33.2}}}, {"quantity": "the energy of the whole removal from the bulk crystal, in eV", "methods_and_checks": ["A model of a step in thermal atomic layer etching. Materials and reagents are varied systematically, so this pair needn't be a known or workable etch. Each value is the energy of its equation's right side less the left, so a large positive one is a very unfavourable step. What isn't in square brackets is a gas. Each gas is the one written molecule, though some would condense or form dimers, as those of Al and Ga do strongly. Plane-wave PAW DFT, with no zero-point terms. Learned potentials proposed the structures, r²SCAN+rVV10 converged them, and any other method is a single point on those. RPBE has no dispersion term, so can put a state that dispersion binds, as it does a large adsorbed molecule, far too high. This sort of step hasn't been checked against measurements on surfaces. With two or more ligands on the atom, one search alone can miss a far lower form. "], "members": [{"member": "bare bixbyite In₂O₃(111)", "note": "[In's share of the crystal] + 3 HCl + CO → InCl₃(CO) + 1.5 H₂O. It doesn't depend on the face.", "r²SCAN+rVV10": -0.47, "HSE06-D3(BJ)": -0.67, "rev-vdW-DF2": -0.66, "RPBE": -1.39, "ωB97M-V": -0.49}, {"member": "bare bixbyite Y₂O₃(111)", "note": "[Y's share of the crystal] + 3 HCl + CO → YCl₃(CO) + 1.5 H₂O. It doesn't depend on the face.", "r²SCAN+rVV10": 0.56, "HSE06-D3(BJ)": 0.61, "rev-vdW-DF2": 0.53, "RPBE": -0.25, "ωB97M-V": 0.74}, {"member": "bare hexagonal La₂O₃(0001)", "note": "[La's share of the crystal] + 3 HCl + CO → LaCl₃(CO) + 1.5 H₂O. It doesn't depend on the face.", "r²SCAN+rVV10": 0.0, "HSE06-D3(BJ)": 0.11, "rev-vdW-DF2": 0.03, "RPBE": -0.89, "ωB97M-V": 0.19}, {"member": "bare α-Al₂O₃(0001)", "note": "[Al's share of the crystal] + 3 HCl + CO → AlCl₃(CO) + 1.5 H₂O. It doesn't depend on the face.", "r²SCAN+rVV10": 0.92, "HSE06-D3(BJ)": 0.98, "rev-vdW-DF2": 0.81, "RPBE": 0.06, "ωB97M-V": 1.13}, {"member": "bare β-Ga₂O₃(010)", "note": "[Ga's share of the crystal] + 3 HCl + CO → GaCl₃(CO) + 1.5 H₂O. It doesn't depend on the face.", "r²SCAN+rVV10": -0.35, "HSE06-D3(BJ)": -0.47, "rev-vdW-DF2": -0.5, "RPBE": -1.17, "ωB97M-V": -0.26}], "agreement": {"margin": 0.03, "all methods but RPBE": {"on_each_member's_sign": {"agree": 4, "disagree": 0, "too_close_to_tell": 1}, "on_each_pair's_order": {"agree": 10, "disagree": 0}}, "all methods": {"on_each_member's_sign": {"agree": 3, "disagree": 2}, "on_each_pair's_order": {"agree": 10, "disagree": 0}}, "HSE06-D3(BJ) against r²SCAN+rVV10": {"on_each_member's_sign": {"agree": 4, "disagree": 0, "too_close_to_tell": 1}, "on_each_pair's_order": {"agree": 10, "disagree": 0}, "mean_difference": -0.02, "mean_absolute_difference_as_percent_of_the_mean_size": 23.5, "mean_absolute_difference_in_changes_between_members_as_percent_of_their_mean_size": 21.7}, "rev-vdW-DF2 against r²SCAN+rVV10": {"on_each_member's_sign": {"agree": 4, "disagree": 0, "too_close_to_tell": 1}, "on_each_pair's_order": {"agree": 10, "disagree": 0}, "mean_difference": -0.09, "mean_absolute_difference_as_percent_of_the_mean_size": 22.2, "mean_absolute_difference_in_changes_between_members_as_percent_of_their_mean_size": 15.2}, "ωB97M-V against r²SCAN+rVV10": {"on_each_member's_sign": {"agree": 4, "disagree": 0, "too_close_to_tell": 1}, "on_each_pair's_order": {"agree": 10, "disagree": 0}, "mean_difference": 0.13, "mean_absolute_difference_as_percent_of_the_mean_size": 30.0, "mean_absolute_difference_in_changes_between_members_as_percent_of_their_mean_size": 15.2}, "RPBE against r²SCAN+rVV10": {"on_each_member's_sign": {"agree": 3, "disagree": 1, "too_close_to_tell": 1}, "on_each_pair's_order": {"agree": 10, "disagree": 0}, "mean_difference": -0.86, "mean_absolute_difference_as_percent_of_the_mean_size": 187.0, "mean_absolute_difference_in_changes_between_members_as_percent_of_their_mean_size": 7.9}}}]}